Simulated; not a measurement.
{"property": "segregation of a dopant, solute or vacancy to a planar fault", "host": "GaN", "host_structure": "zinc-blende", "fault": "intrinsic stacking fault on (1 1 1)", "guest": "a vacancy of N, at a charge of +1", "series": ["Guests on sites of N at the intrinsic stacking fault on (1 1 1) in zinc-blende GaN"], "definition": "A segregation energy is that of the cell with the guest at a site, less that with it at the reference, 10.1 Å from the fault's middle. A negative one means that the fault binds the guest. The cell has a uniform background of opposite charge, and no free carriers. The record is for this charge alone, which needn't be the stable one. The fault is polar: in r²SCAN an electron's potential energy steps by +0.177 eV across it, as the height rises towards the cation face. So a positive guest lies 0.177 eV higher anywhere below the fault, until free carriers screen the step. Its energies are shifted to count from the crystal on the other side, with the repeated cell's own field taken out. Every method takes r²SCAN's step, so they agree more than they otherwise would.", "method": "r²SCAN, with plane waves and PAW, in a fixed periodic cell of 192 sites, in which the faults lie 21 Å apart and the guest 11.0 Å from its images. The learned potential PET-MAD, which knows no charge, relaxed 18 starts, with the guest or its neighbours pushed off each site. r²SCAN relaxed every atom, from each ideal site, shaken and without symmetry. The plane waves faded out smoothly about a cutoff of 510 eV, with Gaussian smearing of 0.01 eV, and energies are taken to zero width. The k-mesh was 2×2×1, shifted off Γ. The DFT code's search for lower electronic states ran on each final structure, and included magnetic ones. HSE06 and PBEsol repeated the main sites as single points on r²SCAN's structures, at 480 and 480 eV. The structures were scaled by 1.000 for PBEsol, which brings the pure host to that functional's own volume. There is no spin–orbit coupling, and no vibration or temperature. Neighbours are listed out to 2.38 Å, or to 1.22 times the nearest one's distance if that is more.", "known_errors": "No segregation energy has been checked against a measurement. Wider or longer cells moved ten guests' energies by 0.003 eV (3%) on average, and at most by 0.019. A search with about three times the starts, and harder shakes, changed one of 32 cases drawn at random by over 0.01 eV: an interstitial H, by 0.08. None of those guests had a lone pair.", "segregation_energy_on_the_site_nearest_the_fault's_middle_eV": {"r2SCAN": 0.138, "HSE06": 0.141, "PBEsol": 0.134}, "agreement": "The methods agree on the sign. They span 0.007, or 5% of their mean size.", "lowest_site_near_the_fault": {"height_ang": 4.87, "segregation_energy_eV": {"r2SCAN": 0.008, "HSE06": 0.0, "PBEsol": 0.013}}, "sites": [{"height_ang": -0.32, "segregation_energy_eV": {"r2SCAN": 0.138, "HSE06": 0.141, "PBEsol": 0.134}, "r2SCAN": {"without_the_guest": {"stacking": "hexagonal", "neighbours_ang": "4 Ga at 1.947", "bader_charge_e": -1.67}, "neighbours_ang": "3 Ga at 1.961, 1 Ga at 1.971", "gap_on_a_mesh_that_misses_the_band_edges_eV": 2.83}}, {"height_ang": 2.27, "segregation_energy_eV": {"r2SCAN": 0.068, "HSE06": 0.061, "PBEsol": 0.07}, "r2SCAN": {"without_the_guest": {"stacking": "hexagonal", "neighbours_ang": "4 Ga at 1.946", "bader_charge_e": -1.66}, "neighbours_ang": "3 Ga at 1.963, 1 Ga at 1.971", "gap_on_a_mesh_that_misses_the_band_edges_eV": 2.88}}, {"height_ang": -2.92, "segregation_energy_eV": {"r2SCAN": 0.168}, "r2SCAN": {"without_the_guest": {"stacking": "cubic", "neighbours_ang": "4 Ga at 1.948", "bader_charge_e": -1.66}, "neighbours_ang": "3 Ga at 1.962, 1 Ga at 1.987", "gap_on_a_mesh_that_misses_the_band_edges_eV": 2.79}}, {"height_ang": 4.87, "segregation_energy_eV": {"r2SCAN": 0.008, "HSE06": 0.0, "PBEsol": 0.013}, "r2SCAN": {"without_the_guest": {"stacking": "cubic", "neighbours_ang": "4 Ga at 1.948", "bader_charge_e": -1.66}, "neighbours_ang": "3 Ga at 1.963, 1 Ga at 1.992", "gap_on_a_mesh_that_misses_the_band_edges_eV": 2.88}}, {"height_ang": -8.11, "segregation_energy_eV": {"r2SCAN": 0.177}, "r2SCAN": {"without_the_guest": {"stacking": "cubic", "neighbours_ang": "4 Ga at 1.948", "bader_charge_e": -1.66}, "neighbours_ang": "3 Ga at 1.964, 1 Ga at 1.985", "gap_on_a_mesh_that_misses_the_band_edges_eV": 2.77}}, {"height_ang": 10.06, "role": "the reference", "stands_at_eV": 0.0, "r2SCAN": {"without_the_guest": {"stacking": "cubic", "neighbours_ang": "4 Ga at 1.948", "bader_charge_e": -1.66}, "neighbours_ang": "3 Ga at 1.964, 1 Ga at 1.985", "gap_on_a_mesh_that_misses_the_band_edges_eV": 2.8}}], "clean_fault_r2SCAN": {"energy_mJ_per_m2": -52.3, "expansion_along_the_normal_ang": -0.007, "volume_for_each_site_ang3": 11.38}, "perfect_crystal_r2SCAN": {"space_group": "F-43m (216)", "unstrained_cell_to_which_the_indices_refer": {"a_ang": 4.499, "b_ang": 4.499, "c_ang": 4.499, "alpha": 90.0, "beta": 90.0, "gamma": 90.0}, "bulk_modulus_at_fixed_shape_and_sites_GPa": 196, "unstrained_gap_eV": 2.18}, "structures_r2SCAN": {"about": "The atoms are those nearest the guest, in Å from it, with z along the fault's normal.", "cell_ang": [[9.543, -5.51, 0.0], [0.0, 11.019, 0.0], [0.0, 0.0, 20.771]], "at_a_height_of_-0.32_ang": ["Ga 1.602 0.925 0.651", "Ga 0.000 -1.850 0.651", "Ga -1.602 0.925 0.651", "Ga 0.000 0.000 -1.971", "N 1.580 0.912 2.579", "N 0.000 -1.824 2.580", "N 1.584 0.915 -2.576", "N 0.000 -1.829 -2.576", "N -1.584 0.915 -2.576", "N -1.580 0.912 2.580", "N 3.163 -0.004 -0.005", "N -1.586 -2.737 -0.005", "N 1.585 -2.737 -0.005", "N 1.578 2.742 -0.005", "N -3.164 -0.004 -0.005", "N -1.578 2.742 -0.005", "Ga 0.000 0.000 3.257"], "at_the_reference": ["Ga 1.603 -0.925 0.655", "Ga -1.603 -0.926 0.655", "Ga 0.000 1.852 0.655", "Ga 0.000 0.000 -1.985", "N -1.579 -0.911 2.583", "N 1.579 -0.911 2.583", "N 0.000 1.823 2.583", "N -1.585 0.915 -2.580", "N 1.585 0.915 -2.580", "N 1.584 2.738 -0.004", "N 3.164 0.003 -0.003", "N 0.000 -1.830 -2.581", "N -1.579 -2.741 -0.004", "N 1.579 -2.741 -0.004", "N -3.164 0.003 -0.004", "N -1.584 2.738 -0.004"]}, "run_times": ["r²SCAN relaxation of the perfect crystal, in the DFT code (2 atoms): 8 s on 8 vCPUs (AMD EPYC).", "r²SCAN relaxation of a fault, with single points of it and of the perfect crystal, in the DFT code, 2 runs (16 to 34 atoms): 32 to 112 s each on 16 vCPUs (AMD EPYC).", "a search of a guest's sites and forms on the learned potential PET-MAD (192 atoms): 83 s on 16 vCPUs (AMD EPYC).", "r²SCAN runs of the wide cell without a guest, in the DFT code, 2 runs (192 atoms): 22 to 72 s each on 16 vCPUs (AMD EPYC, Intel Xeon).", "r²SCAN relaxation and single point of a guest at one site, in the DFT code, 6 runs (191 atoms): 192 to 764 s each on 16 vCPUs (AMD EPYC, Intel Xeon).", "HSE06 single points on r²SCAN's structures, in the DFT code (191 atoms): 68 s on one H100.", "PBEsol search for the perfect crystal's volume, in the DFT code (2 atoms): 4 s on 8 vCPUs (AMD EPYC).", "PBEsol single points on r²SCAN's structures, in the DFT code, 4 runs (191 atoms): 203 to 267 s each on 16 vCPUs (AMD EPYC 9755)."]}